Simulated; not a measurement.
{"formula": "TiCu6Al6", "space_group": "Immm", "property": "orbital make-up of the electronic states", "method": {"name": "r²SCAN, with Löwdin's projections of the states", "program": "our DFT code", "known_error": "In our tests on 61 crystals, our DFT code and VASP agreed within 0.05 eV on a centre and 1 point on a share nine times in ten, but another choice of orbitals often changes a share by 10 to 60% of itself, and typically moves a centre by 0.1 eV, or by 0.3 for an early metal's d and 0.7 for a metal's p."}, "notes": ["Our DFT code projects the states on free atoms' orbitals, made orthogonal by Löwdin's method, and our own script averages over energy, so counts and shares are approximate.", "A shell's centre is the mean energy of the middle 80% of its filled states, over all its element's atoms, and its marks are the means around their 10% and 90% points. Its count includes its share of the bonds, so a formally empty shell has one too.", "Energies are from the Fermi level, and states are counted down to −12 eV, or −17 for Ti 3d and Al 3p. A shell may have gaps between its marks, so its centre is a mean and needn't be a level. Weight in a distant band can pull a mark far out, and the centre too.", "Densities of states are of both spins, and are converged to about 5%, except beside narrow peaks and in dips. Those at the Fermi level are averaged over about 0.1 eV, so beside a steep edge they take in its tail.", "The rest of the states lies in shells that aren't named, such as most elements' outer s, or in no orbital, as between the atoms. Most metals' empty p shells aren't projected on, so their neighbours' counts and shares take in part of that weight.", "The remaining notes are on the crystal's structure and ground state.", "r²SCAN can give a metal moments that are too large, or that the real one lacks, and can choose the wrong order."], "structure": {"cell": {"a": 4.961, "b": 8.382, "c": 8.46}, "sites": [["Ti", "2a", 0, 0, 0], ["Cu", "4h", 0, 0.2615, 0.5], ["Cu", "8k", 0.25, 0.25, 0.25], ["Al", "4g", 0, 0.3405, 0], ["Al", "4i", 0, 0, 0.3406], ["Al", "4j", 0.5, 0, 0.1784]], "relaxed_in": "r²SCAN", "starting_structure": "a guess, made by putting other elements into another crystal's structure, and relaxing or resizing it with learned potentials"}, "values": {"filled_shells": {"Ti 3d": {"electrons_per_atom": 3.0, "centre_eV": -1.45, "lower_mark_eV": -4.7, "upper_mark_eV": -0.3}, "Cu 3d": {"electrons_per_atom": 9.7, "centre_eV": -3.97, "lower_mark_eV": -5.3, "upper_mark_eV": -2.7}, "Al 3p": {"electrons_per_atom": 2.5, "centre_eV": -4.0, "lower_mark_eV": -8.2, "upper_mark_eV": -0.9}}, "states_at_the_fermi_level_per_eV_per_atom": 0.24, "mean_states_per_eV_per_atom_in_ranges_from_the_fermi_level": {"−1.5 to 0 eV": 0.38, "−0.3 to 0 eV": 0.25, "0 to 0.3 eV": 0.26, "0 to 1.5 eV": 0.34}, "shares_at_the_fermi_level_percent": {"Al 3p": 38, "Ti 3d": 31, "Cu 3d": 12, "the rest": 19}, "states_at_the_fermi_level_per_eV_per_atom_of_its_element": {"Ti 3d": 0.98, "Cu 3d": 0.064, "Al 3p": 0.2}}, "ground_state": {"method": "r²SCAN", "program": "our DFT code", "energy_above_hull_meV_per_atom": 0, "magnetic_order": "antiferromagnetic"}, "notes_on_the_results": {"notes": ["Within 1.5 eV of the Fermi level the density of states, per eV and atom and averaged over about 0.1 eV, is highest (0.49) at +1.20 eV. Within 1.5 eV of the Fermi level it is lowest (0.24) at the Fermi level."]}, "run_times": {"this_property": ["Our DFT code, r²SCAN single point with density of states (26 atoms, 175 k-points, 832-point k-mesh for the density of states, spin-polarised): 1.9 min on 16 vCPUs (AMD EPYC)."]}}